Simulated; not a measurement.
{"formula": "Sr3Al2Sb4", "space_group": "C2/c", "property": "orbital make-up of the electronic states", "method": {"name": "r²SCAN+rVV10, with Löwdin's projections of the states", "program": "our DFT code", "known_error": "In our tests on 61 crystals, our DFT code and VASP agreed within 0.05 eV on a centre and 1 point on a share nine times in ten, but another choice of orbitals often changes a share by 10 to 60% of itself, and typically moves a centre by 0.1 eV, or by 0.3 for an early metal's d and 0.7 for a metal's p."}, "notes": ["Our DFT code projects the states on free atoms' orbitals, made orthogonal by Löwdin's method, and our own script averages over energy, so counts and shares are approximate.", "A shell's centre is the mean energy of the middle 80% of its filled states, over all its element's atoms, and its marks are the means around their 10% and 90% points. Its count includes its share of the bonds, so a formally empty shell has one too.", "Energies are from the valence-band top, and states are counted down to −17 eV. A shell may have gaps between its marks, so its centre is a mean and needn't be a level. Weight in a distant band can pull a mark far out, and the centre too.", "The shares of the highest filled and the lowest empty state are means over any states that are degenerate with them. Those within 0.3 eV can differ, since a flatter band nearby can outweigh that state.", "The rest of the states lies in shells that aren't named, such as most elements' outer s, or in no orbital, as between the atoms. Most metals' empty p shells aren't projected on, so their neighbours' counts and shares take in part of that weight.", "The empty d shell of Sr is projected on for the shares, and not for the counts.", "The d shell of Sr is wide enough to take in part of the neighbours' states, so its weight in the filled states can be too high.", "These states are calculated without spin–orbit coupling, which would split Sb 5p.", "The remaining notes are on the crystal's structure and ground state.", "Without spin–orbit coupling, a narrow gap in r²SCAN+rVV10 of a compound of Sb, Te, Hg or Tl can be too wide as well as too narrow."], "values": {"filled_shells": {"Al 3p": {"electrons_per_atom": 2.0, "centre_eV": null, "lower_mark_eV": null, "upper_mark_eV": -1.6}, "Sb 5s": {"electrons_per_atom": 1.6, "centre_eV": -9.16, "lower_mark_eV": -10.2, "upper_mark_eV": -5.7}, "Sb 5p": {"electrons_per_atom": 4.3, "centre_eV": -2.15, "lower_mark_eV": -4.4, "upper_mark_eV": -0.9}}, "shares_within_0.3_eV_of_the_valence_band_top_percent": {"Sb 5p": 87, "Sr 4d": 6, "Al 3p": 3, "Sb 5s": 1, "the rest": 4}, "shares_within_0.3_eV_of_the_conduction_band_bottom_percent": {"Sr 4d": 45, "Sb 5p": 13, "Al 3p": 10, "Sb 5s": 2, "the rest": 30}, "shares_of_the_highest_filled_state_percent": {"Sb 5p": 94, "Sr 4d": 2, "Al 3p": 2, "the rest": 3}, "shares_of_the_lowest_empty_state_percent": {"Sr 4d": 42, "Al 3p": 8, "Sb 5p": 8, "Sb 5s": 4, "the rest": 37}}, "structure": {"cell": {"a": 14.43, "b": 11.218, "c": 7.205, "beta": 91.11}, "sites": [["Sr", "4e", 0, 0.1004, 0.25], ["Sr", "8f", 0.1216, 0.3734, 0.9741], ["Al", "8f", 0.2051, 0.1228, 0.5824], ["Sb", "8f", 0.1138, 0.3267, 0.4781], ["Sb", "8f", 0.1561, 0.0863, 0.9317]], "relaxed_in": "r²SCAN+rVV10", "starting_structure": "a guess, made by putting other elements into another crystal's structure, and relaxing or resizing it with learned potentials"}, "ground_state": {"method": "r²SCAN+rVV10", "program": "our DFT code", "energy_above_hull_meV_per_atom": 0, "magnetic_order": "none"}, "notes_on_the_results": {"notes": ["Part of Al 3p lies far down, among the s bands, which pull its lower mark down to −9.4 eV, and can pull its centre too, which comes out at −4.43 eV, so neither is given as a value."]}, "run_times": {"this_property": ["Our DFT code, r²SCAN+rVV10 single point with density of states, 2 runs (18 atoms, 4×4×4 k-mesh, 392-point k-mesh for the density of states): 74 to 98 s each on 16 vCPUs (AMD EPYC).", "Of these, the runs added for the analysis of the shells (methods run: r²SCAN+rVV10) used 20 vCPU-minutes.", "Of these, the runs added for the analysis of the band edges (methods run: r²SCAN+rVV10) used 26 vCPU-minutes.", "A calculation may also rest on runs that weren't added for it."]}}